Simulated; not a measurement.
{"property": "nucleation of a metal on a surface: a small cluster, flat against heaped", "metal": "Sn", "atoms": 2, "substrate": "Ti(0001)", "series": ["Sn clusters on Ti(0001), by the number of atoms", "Clusters of 2 atoms on Ti(0001), by the metal", "Clusters of 2 Sn atoms, by the substrate"], "slab": "The slab was cut from the bulk crystal, and its lowest 32 atoms are held. Its cell has 64 atoms.", "method": "Plane-wave PAW DFT, with a dipole correction, a 3×3 k-mesh and 0.15 eV of Gaussian smearing, from which the energies are extrapolated to none. PBEsol (cutoff 420 eV) chose the structures. r²SCAN+rVV10 (450 eV) and RPBE (420 eV) relaxed those again wherever they give a value, with no wider search. Each of these has its own lattice constant, with r²SCAN+rVV10's c/a. In the DFT code each final energy had a search for lower electronic states with collinear spins, which doesn't try every magnetic order. There is no spin–orbit, zero-point or thermal term, and no vibrations were calculated. The free atom is in each method's lowest state, which needn't be the real atom's.", "search": "The learned potentials PET-MAD-S v1.6.0 and PET-OMat-S v1.0.0 (with D3) relaxed 200 random, grown and altered starts, and any that split or came within 4.3 Å of its periodic image was dropped. PBEsol at 420 eV on a 2×2 k-mesh shifted off Γ began to relax 5 of their low structures, and went on with 4, of which 3 had the full settings. A potential also chose some of the relaxations' steps, but every structure here ends on DFT's own forces (at most 0.06 eV/Å, or 0.08 in the other relaxed methods).", "definitions": "A cluster is heaped if an atom sits on top of others, or stands over 1.2 Å above one and clearly further from the slab, so an upright one counts. Any other is called flat, and can be tilted, puckered or even three-dimensional. Either may be a saddle. One under which a bond of the slab has parted counts apart, as reacted. Reactions, alloying and defects weren't searched for. But for their difference, the energies are of the lower of flat and heaped, and a positive binding is a gain.", "known_errors": "This method missed our own marks against measurements. In r²SCAN+rVV10, dimers' binding on metals had a median error of 47% (0.09 eV; always guessing the measured median gives 34%), too strong in 6 of 14, with the right sign in 10 of 11 changes over 0.1 eV. Lone atoms' binding, nearly all on metals, had a median error of 26% (0.53 eV; always guessing the measured median gives 15%), too strong in 21 of 26, with the right sign in 48 of 62 changes over 0.1 eV. Whether the flat cluster of six is the lower gave the observed wetting in 50 of 59 pairs, and wrongly said 'wets' in 9 and 'does not wet' in 0, while guessing that metals alone are wetted gets 50. No nitride, silica or passivated face was among these. A search of twice the effort from another seed, on 25 random pairs of this sort, ended over 0.1 eV lower for 8 of 129 structures and as much higher for 1 (by at most 1.2 eV, or 11% of that one's binding against free atoms). It found 6 forms that the first hadn't, and missed 3. With a denser mesh (and a metal one layer thicker) or a wider sheet, the binding per atom of 12 clusters of four against free atoms moved by at most 0.09 eV (2%). Heaped less flat moved by at most 0.11 eV (10% of its mean size), but for one case whose new search missed the lowest heap, by 2.0 eV.", "doubts": ["Some of these results are doubtful; see the notes after them."], "energies_eV": {"heaped less flat, for the whole cluster (positive if flat is lower)": {"PBEsol": 2.72, "r²SCAN+rVV10": 2.54, "RPBE": 2.33}, "binding per atom, against lone adatoms": {"PBEsol": 0.09, "r²SCAN+rVV10": 0.12, "RPBE": 0.04}, "binding of the last atom, against a lone adatom": {"PBEsol": 0.18, "r²SCAN+rVV10": 0.24, "RPBE": 0.08}, "binding per atom, against free atoms": {"PBEsol": 4.65, "r²SCAN+rVV10": 4.43, "RPBE": 3.82}}, "agreement_on_the_sign": {"heaped less flat, for the whole cluster (positive if flat is lower)": "all 3 methods agree", "binding per atom, against lone adatoms": "too close to tell, as a value is within 0.04 eV of zero"}, "structures_in_PBEsol": {"surface_cell_ang": [[11.6, 0.0], [5.8, 10.05]], "flat": {"shape": "a line", "raised_atoms": 0, "distances_between_neighbours_ang": [2.93], "each_atom's_nearest_in_the_slab_ang": ["Ti 2.73, Ti 2.88", "Ti 2.73, Ti 2.87"], "heights_over_the_clean_slab's_highest_atom_but_H_ang": [2.2, 2.21], "largest_move_of_a_slab_atom_but_H_ang": 0.28, "atoms'_Hirshfeld_moments_muB": [0.0, 0.0], "moment_of_the_cell_muB": 15.4, "work_function_eV": 4.55, "binding_within_the_cluster_lifted_off_and_frozen_eV": 2.77, "binding_of_that_frozen_cluster_to_the_slab_eV": 6.53, "distance_to_its_periodic_image_ang": 8.7, "atoms_from_its_middle_ang": ["Sn -1.46 0.00 0.00", "Sn 1.46 0.00 0.00"], "nearest_slab_atoms_ang": ["Ti -2.95 0.04 -2.29", "Ti 2.99 0.04 -2.27", "Ti 0.02 0.11 -2.47", "Ti -1.39 -2.38 -2.08", "Ti -1.44 2.40 -2.06", "Ti 1.49 2.40 -2.06", "Ti 1.44 -2.38 -2.08"]}, "heaped": {"shape": "a line", "raised_atoms": 1, "distances_between_neighbours_ang": [2.72], "each_atom's_nearest_in_the_slab_ang": ["Ti 5.29", "Ti 2.57"], "heights_over_the_clean_slab's_highest_atom_but_H_ang": [4.81, 2.09], "largest_move_of_a_slab_atom_but_H_ang": 0.48, "atoms'_Hirshfeld_moments_muB": [0.8, 0.1], "moment_of_the_cell_muB": 16.1, "work_function_eV": 4.19, "binding_within_the_cluster_lifted_off_and_frozen_eV": 2.84, "binding_of_that_frozen_cluster_to_the_slab_eV": 3.73, "distance_to_its_periodic_image_ang": 11.6, "atoms_from_its_middle_ang": ["Sn 0.01 0.02 1.36", "Sn -0.01 -0.02 -1.36"], "nearest_slab_atoms_ang": ["Ti 0.01 0.02 -3.93"]}}, "lone_adatom": {"binding_against_the_free_atom_eV": {"PBEsol": 4.56, "r²SCAN+rVV10": 4.32, "RPBE": 3.78}, "in_PBEsol": {"each_atom's_nearest_in_the_slab_ang": ["Ti 2.74, Ti 2.80, Ti 2.88"], "heights_over_the_clean_slab's_highest_atom_but_H_ang": [2.18], "largest_move_of_a_slab_atom_but_H_ang": 0.17, "atoms'_Hirshfeld_moments_muB": [0.0], "moment_of_the_cell_muB": 15.2, "work_function_eV": 4.52}}, "free_atom's_unpaired_electrons": {"PBEsol": 2.0, "r²SCAN+rVV10": 2.0, "RPBE": 2.0}, "clean_slab_in_PBEsol": {"work_function_eV": 4.47}, "notes_on_the_results": {"doubts": ["The program questioned the state or energy of the lone adatom in PBEsol (unconfirmed_state), the flat cluster in PBEsol (unconfirmed_state), the heaped cluster in PBEsol (unconfirmed_state), the clean slab in PBEsol (unconfirmed_state) and the free atom in PBEsol (fractionally_occupied_shell).", "The clean slab is magnetic in PBEsol, r²SCAN+rVV10 and RPBE, which may be an artefact, and the energies there include whatever of that magnetism the metal quenches."]}, "run_times": ["search for a cluster's structures on the learned potential PET-MAD-S v1.6.0, 2 runs (65 to 66 atoms): 161 to 344 s each on 8 vCPUs (AMD EPYC).", "search for a cluster's structures on the learned potential PET-OMat-S v1.0.0, 2 runs (65 to 66 atoms): 172 to 232 s each on 8 vCPUs (AMD EPYC).", "PBEsol points of a first look at a cluster (first steps chosen on PET-MAD-S v1.6.0, corrected to them), in the DFT code, 2 runs (65 to 66 atoms): 386 to 634 s each on 8 vCPUs (AMD EPYC 9755, Intel Xeon).", "PBEsol points of a first look at a cluster (first steps chosen on PET-OMat-S v1.0.0, corrected to them), in the DFT code, 6 runs (65 to 66 atoms): 236 to 781 s each on 8 vCPUs (AMD EPYC, AMD EPYC 9755, Intel Xeon).", "PBEsol points that relax a cluster (first steps chosen on PET-OMat-S v1.0.0, corrected to them), in the DFT code, 2 runs (66 atoms): 322 to 973 s each on 8 vCPUs (AMD EPYC, Intel Xeon).", "PBEsol points that relax a cluster, with the search for lower states (first steps chosen on PET-OMat-S v1.0.0, corrected to them), in the DFT code, 4 runs (65 to 66 atoms): 1,556 to 3,283 s each on 16 vCPUs (AMD EPYC, AMD EPYC 9755, Intel Xeon).", "r²SCAN+rVV10 points that relax a cluster, with the search for lower states (first steps chosen on PET-OMat-S v1.0.0, corrected to them), in the DFT code, 2 runs (66 atoms): 664 to 1,330 s each on 16 vCPUs (Intel Xeon).", "RPBE points that relax a cluster, with the search for lower states (first steps chosen on PET-OMat-S v1.0.0, corrected to them), in the DFT code, 2 runs (66 atoms): 491 to 569 s each on 16 vCPUs (Intel Xeon).", "PBEsol single points of a cluster lifted off its slab, with the search for lower states, in the DFT code, 2 runs (2 atoms): 11 to 17 s each on 8 vCPUs (AMD EPYC 9755).", "r²SCAN+rVV10 relaxation of a bulk metal in the DFT code (2 atoms): 12 s on 8 vCPUs (AMD EPYC).", "r²SCAN+rVV10 relaxation of a clean slab (64 atoms): 1,666 s on 16 vCPUs (AMD EPYC).", "PBEsol relaxation of a bulk metal in the DFT code (2 atoms): 9 s on 8 vCPUs (AMD EPYC).", "PBEsol relaxation of a clean slab, 2 runs (64 atoms): 190 to 1,103 s each on 16 vCPUs (AMD EPYC).", "test of whether clusters break a slab's bonds, on the learned potential PET-MAD-S v1.6.0 (68 atoms): 118 s on 4 vCPUs (AMD EPYC).", "test of whether clusters break a slab's bonds, on the learned potential PET-OMat-S v1.0.0 (68 atoms): 59 s on 4 vCPUs (AMD EPYC).", "PBEsol points that relax a cluster, with the search for lower states (first steps chosen on PET-MAD-S v1.6.0, corrected to them), in the DFT code (65 atoms): 3,571 s on 16 vCPUs (Intel Xeon Platinum 8488C).", "r²SCAN+rVV10 points that relax a cluster, with the search for lower states (first steps chosen on PET-MAD-S v1.6.0, corrected to them), in the DFT code (65 atoms): 1,169 s on 16 vCPUs (AMD EPYC 9755).", "RPBE relaxation of a bulk metal in the DFT code (2 atoms): 9 s on 8 vCPUs (AMD EPYC).", "RPBE relaxation of a clean slab, 2 runs (64 atoms): 91 to 288 s each on 16 vCPUs (AMD EPYC).", "RPBE points that relax a cluster, with the search for lower states (first steps chosen on PET-MAD-S v1.6.0, corrected to them), in the DFT code (65 atoms): 577 s on 16 vCPUs (Intel Xeon 6975P-C).", "PBEsol single point of a clean slab, with the search for lower states, in the DFT code (64 atoms): 1,028 s on 16 vCPUs (AMD EPYC).", "PBEsol states of a free atom in the DFT code (1 atoms): 70 s on 8 vCPUs (AMD EPYC).", "r²SCAN+rVV10 single point of a clean slab, with the search for lower states, in the DFT code (64 atoms): 422 s on 16 vCPUs (AMD EPYC).", "r²SCAN+rVV10 states of a free atom in the DFT code (1 atoms): 148 s on 8 vCPUs (AMD EPYC).", "RPBE single point of a clean slab, with the search for lower states, in the DFT code (64 atoms): 314 s on 16 vCPUs (AMD EPYC).", "RPBE states of a free atom in the DFT code (1 atoms): 39 s on 8 vCPUs (AMD EPYC)."]}